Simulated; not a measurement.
{"property": "cleavage with guests", "host": "Si", "host_structure": "diamond-cubic", "plane": "(1 1 1)", "guest": "F between sites", "coverage": "1.95 per nm², which is 1 in 4 of the plane's own cells", "series": ["The cleavage of diamond-cubic Si on (1 1 1), with guests between sites, 1 in 4 cells", "The cleavage of diamond-cubic Si on (1 1 1), with F between sites"], "definition": "The guests lie in an ordered sheet at the cut. The work of separation is the energy to part the crystal at a cut, per unit area, and so is the sum of the two new faces' energies. The rigid one moves the two sides apart with no atom relaxed, and the traction is its slope with the opening. The relaxed work's change for each guest is the guest's energy on the new face less that in the crystal, which is the segregation energy in Rice and Wang's theory of embrittlement. A negative one weakens the crystal. The number of guests is fixed, as in a fast fracture, and every cell is neutral. The relaxed work takes them from their lowest form in the crystal to their lowest on a face, and the rigid one parts the crystal as it has relaxed around them. The rigid values are those of one cut. The cut one layer further along, or one that leaves the guests on the other half, can be weaker. Other defects of the same atoms in the crystal, such as a guest on a host atom's site, with that atom pushed out, weren't searched, and may be lower. The z axis is the plane's normal, so a slab's upper face is (1 1 1).", "method": "r²SCAN in VASP 6.6.1 (a patched build), on 48 sites that are 18.8 Å thick, in a cell of 7.69 × 7.69 Å at 60°, with about 12.5 Å of vacuum once they're apart. The learned potential PET-MAD ranked the plane's cuts, of which r²SCAN's lowest was taken, and searched the clean faces for a reconstruction in this cell. It then relaxed the guest from a grid over the faces and from just under them, and from the crystal's empty spheres and bonds near the cut, in 272 relaxations. r²SCAN relaxed the lowest forms, and every value and structure here is DFT's. In the crystal the plane's lattice and the cell's lean were held, and its height relaxed on the coarser mesh, so the traction at no opening isn't quite zero. Moments were tried with the guest in the crystal and on a face. Proposed forms in which a layer peels off, or a whole dense plane of a clean face slides onto other sites, were left out, since in a metastable crystal they begin another phase. The slab's middle, with 16 of its atoms, was held as in the crystal. The rest was relaxed on 9 k-points, and the energy is on 25 k-points, with Gaussian smearing of 0.1 eV and, where its faces differ, a dipole correction. A relaxation had that only if the slab has a gap and its two vacuum levels differ by over 1 eV. The closed cell has the same points in the plane, and its cut was opened by lengthening its third vector, with fewer points along that as it opens. All values are from plane waves to 600 eV and the PAW datasets Si and F_GW_new. Stresses were corrected for the basis's Pulay stress. Moments, parallel on each face, were tried on the atoms that lose bonds, in the rigid cut and in any low slab with a gap under 0.6 eV. A magnetic state is given if it's over 4 meV lower, so where moments are just setting in, a traction can be too high by a few per cent of the peak. PBEsol and r²SCAN+rVV10 repeated the key energies, and the traction at r²SCAN's peak, as single points on its structures, strained to their own lattices, but for r²SCAN+rVV10, which is on r²SCAN's. HSE06 repeated the relaxed work on the unstrained structures and 4 k-points, with r²SCAN's change to the finer mesh added. The other functionals had the starting moments of r²SCAN's magnetic states, and tried no others. But where the guest's odd electron had no moment, HSE06 was also run with the cell's moment held at 1 μB, and the lower state is given. Holding it raised the closed cell by 0.19 eV. Bader's charges are from critic2. Its grid moves them by up to 0.07 e among the perfect crystal's like atoms, whose mean is given. In Si's buckled faces they make the raised atoms positive, though those are usually held to take the electrons, so they aren't a measure of how the dangling bonds are filled. Neighbours are listed out to 2.87 Å, or to 1.22 times the nearest one's distance if that is more, and gaps are those on the k-mesh. There is no spin–orbit coupling, zero-point motion or temperature.", "known_errors": "Values of this sort haven't been checked against measurements. In a few tests, a finer k-mesh, a thicker slab or single points in a second code, our DFT code, moved a guest's change in the relaxed work by about 0.01 eV, or under 1% of its cell's work. A harder search of 9 random cases moved none by over 0.01 eV. Those forms are included, but a face, or a guest on a site, may have a lower one too. The changes in the rigid work and the traction depend far more on the guest's form, and on how it lies to the cut: with N in AlN, two equally low forms give the first as 0.0 and −1.0 eV. ", "doubts": ["Some of these results are doubtful; see the notes after them."], "change_in_the_relaxed_work_eV_per_guest": {"r2SCAN": -3.23, "PBEsol": -2.41, "r2SCAN+rVV10": -3.2, "HSE06": -3.32}, "agreement_on_that_change": "The methods agree on the sign. They span 0.91 eV, or 30% of their mean size.", "change_in_the_relaxed_work_percent": {"r2SCAN": -33.3, "PBEsol": -26.6, "r2SCAN+rVV10": -30.4, "HSE06": -34.0}, "change_in_the_rigid_work_eV_per_guest": {"r2SCAN": -2.47, "PBEsol": -2.55, "r2SCAN+rVV10": -2.45}, "change_in_the_peak_traction_percent": {"r2SCAN": -22.3, "PBEsol": -20.8, "r2SCAN+rVV10": -21.3}, "agreement_on_the_traction's_change": "The methods agree on the sign. They span 1.5 percentage points, or 7% of their mean size.", "relaxed_work_of_separation_J_per_m2": {"with_guests": {"r2SCAN": 2.02, "PBEsol": 2.08, "r2SCAN+rVV10": 2.3, "HSE06": 2.02}, "clean": {"r2SCAN": 3.03, "PBEsol": 2.84, "r2SCAN+rVV10": 3.3, "HSE06": 3.06}}, "peak_traction_GPa": {"with_guests": {"r2SCAN": 17.3, "PBEsol": 16.9, "r2SCAN+rVV10": 17.9}, "clean": {"r2SCAN": 22.2, "PBEsol": 21.4, "r2SCAN+rVV10": 22.7}}, "cut": {"bonds_broken_in_the_cell": "4 Si–Si of 2.36 Å", "outermost_atoms": "4 Si on both faces", "gap_between_its_atomic_planes_ang": 2.36}, "perfect_crystal_r2SCAN": {"space_group": "Fd-3m (227)", "conventional_cell_to_which_the_indices_refer": {"a_ang": 5.44}, "gap_eV": 0.8, "atoms": [{"element": "Si", "neighbours_ang": "4 Si at 2.356", "bader_charge_e": 0.0}]}, "guest_in_the_crystal_r2SCAN": {"distance_from_the_cut's_middle_ang": 0.0, "neighbours_ang": "2 Si at 1.771", "bader_charge_e": -0.97, "expansion_along_the_normal_ang": 0.2, "gap_eV": 0.0, "starts_on_the_coarser_mesh": [{"start": "one of the search's", "ended": "as the one given"}, {"start": "one of the search's", "energy_eV": 0.22, "distance_from_the_cut's_middle_ang": 1.58, "neighbours_ang": "2 Si at 1.769, 1 Si at 2.845, 1 Si at 2.855"}, {"start": "one of the search's", "energy_eV": 0.46, "distance_from_the_cut's_middle_ang": 0.45, "neighbours_ang": "1 Si at 1.803, 1 Si at 2.479, 2 Si at 2.540, 1 Si at 2.682, 2 Si at 2.693, 2 Si at 2.862"}, {"start": "a shake of the best", "energy_eV": 0.0}], "structure": {"cell_ang": [[7.693, 0.0, 0.0], [3.847, 6.663, 0.0], [0.0, 0.0, 19.041]], "atoms_ang": ["Si 1.927 1.107 1.775", "Si 3.920 2.258 2.095", "Si 3.874 2.231 4.449", "Si 5.774 3.328 5.275", "Si 5.774 3.328 7.604", "Si 7.700 4.440 8.349", "Si 7.694 4.437 10.700", "Si 9.620 5.549 11.446", "Si 9.620 5.549 13.775", "Si 11.520 6.646 14.600", "Si 11.474 6.619 16.954", "Si 13.467 7.770 17.274", "Si 3.842 4.444 1.198", "Si 5.774 5.468 2.095", "Si 5.774 5.522 4.449", "Si 7.701 6.657 5.189", "Si 7.699 6.658 7.553", "Si 9.620 7.767 8.349", "Si 9.620 7.773 10.700", "Si 11.542 8.882 11.497", "Si 11.540 8.883 13.861", "Si 13.467 10.018 14.600", "Si 13.467 10.072 16.954", "Si 15.399 11.097 17.851", "Si 5.774 1.098 1.198", "Si 7.627 2.258 2.095", "Si 7.673 2.231 4.449", "Si 9.620 3.333 5.189", "Si 9.620 3.331 7.553", "Si 11.541 4.440 8.349", "Si 11.547 4.437 10.700", "Si 13.467 5.547 11.497", "Si 13.467 5.545 13.861", "Si 15.414 6.646 14.600", "Si 15.460 6.619 16.954", "Si 17.314 7.780 17.851", "Si 7.705 4.444 1.198", "Si 9.620 5.549 2.018", "Si 9.620 5.549 4.390", "Si 11.540 6.657 5.189", "Si 11.542 6.658 7.553", "Si 13.467 7.770 8.341", "Si 13.467 7.770 10.708", "Si 15.392 8.882 11.497", "Si 15.394 8.883 13.861", "Si 17.314 9.991 14.660", "Si 17.314 9.991 17.032", "Si 19.229 11.097 17.851", "F 1.927 1.107 19.045"]}}, "guest_on_a_face_r2SCAN": {"face": "upper", "height_over_the_host's_outermost_atom_ang": 1.62, "neighbours_ang": "1 Si at 1.616", "bader_charge_e": -0.86, "moment_muB": 0.0, "ionisation_energy_of_the_highest_filled_level_which_may_be_a_surface_state_eV": {"upper_face": 5.22, "lower_face": 4.88}, "moment_muB_per_cell": 3.0, "starts_on_the_coarser_mesh": [{"start": "one of the search's", "energy_eV": 0.3, "face": "upper", "height_over_the_host's_outermost_atom_ang": 1.17, "neighbours_ang": "1 Si at 1.615"}, {"start": "one of the search's", "energy_eV": 0.31, "face": "upper", "height_over_the_host's_outermost_atom_ang": 1.17, "neighbours_ang": "1 Si at 1.615"}, {"start": "one of the search's", "energy_eV": 0.36, "face": "upper", "height_over_the_host's_outermost_atom_ang": 1.42, "neighbours_ang": "1 Si at 1.616"}, {"start": "one of the search's", "energy_eV": 0.53, "face": "upper", "height_over_the_host's_outermost_atom_ang": 1.52, "neighbours_ang": "1 Si at 1.617"}, {"start": "a trial of moments", "energy_eV": 0.19, "face": "upper", "height_over_the_host's_outermost_atom_ang": 1.23, "neighbours_ang": "1 Si at 1.615", "moment_muB": 0.0}, {"start": "a trial of moments", "energy_eV": 0.18, "face": "upper", "height_over_the_host's_outermost_atom_ang": 1.21, "neighbours_ang": "1 Si at 1.615", "moment_muB": 0.0}, {"start": "a trial of moments", "energy_eV": 0.23, "face": "upper", "height_over_the_host's_outermost_atom_ang": 1.45, "neighbours_ang": "1 Si at 1.614", "moment_muB": 0.0}, {"start": "a trial of moments", "energy_eV": 0.43, "face": "upper", "height_over_the_host's_outermost_atom_ang": 1.52, "neighbours_ang": "1 Si at 1.617", "moment_muB": 0.0}, {"start": "a trial of moments on the proposal", "energy_eV": 0.05, "face": "upper", "height_over_the_host's_outermost_atom_ang": 1.62, "neighbours_ang": "1 Si at 1.616", "moment_muB": 0.0}, {"start": "a trial of moments on the proposal", "ended": "as the one given"}, {"start": "a trial of moments on the proposal", "energy_eV": 0.24, "face": "upper", "height_over_the_host's_outermost_atom_ang": 1.4, "neighbours_ang": "1 Si at 1.614", "moment_muB": 0.0}, {"start": "a trial of moments on the proposal", "energy_eV": 0.43, "face": "upper", "height_over_the_host's_outermost_atom_ang": 1.52, "neighbours_ang": "1 Si at 1.616", "moment_muB": 0.0}, {"start": "a shake of the best", "energy_eV": 0.0}], "structure": {"cell_ang": [[7.693, 0.0, 0.0], [3.847, 6.663, 0.0], [0.0, 0.0, 29.0]], "atoms_ang": ["Si 1.924 0.012 5.853", "Si 3.847 1.126 6.356", "Si 3.847 2.311 9.367", "Si 5.770 3.330 10.245", "Si 5.770 3.331 12.532", "Si 7.693 4.442 13.317", "Si 7.693 4.442 15.672", "Si 9.617 5.552 16.458", "Si 9.615 5.552 18.811", "Si 11.539 6.656 19.593", "Si 11.539 6.664 21.963", "Si 13.462 7.773 22.658", "Si 3.847 3.308 7.150", "Si 5.770 4.697 7.147", "Si 5.770 5.497 9.377", "Si 7.694 6.675 10.083", "Si 7.693 6.663 12.532", "Si 9.617 7.773 13.317", "Si 9.617 7.773 15.672", "Si 11.540 8.883 16.458", "Si 11.539 8.884 18.823", "Si 13.468 9.997 19.593", "Si 13.462 9.993 21.963", "Si 15.385 11.105 22.715", "Si 5.770 0.012 5.853", "Si 7.694 1.126 6.356", "Si 7.693 2.311 9.366", "Si 9.617 3.330 10.245", "Si 9.617 3.331 12.532", "Si 11.540 4.442 13.317", "Si 11.540 4.442 15.672", "Si 13.463 5.552 16.458", "Si 13.464 5.552 18.811", "Si 15.386 6.663 19.590", "Si 15.387 6.663 21.964", "Si 17.311 7.773 22.661", "Si 7.694 3.308 7.149", "Si 9.617 4.697 7.147", "Si 9.617 5.497 9.377", "Si 11.540 6.676 10.083", "Si 11.540 6.663 12.532", "Si 13.463 7.773 13.317", "Si 13.463 7.773 15.672", "Si 15.387 8.883 16.458", "Si 15.386 8.883 18.811", "Si 17.304 9.997 19.595", "Si 17.310 9.993 21.966", "Si 19.233 11.104 22.656", "F 3.840 4.442 24.331"]}}, "clean_slab_r2SCAN": {"ionisation_energy_of_the_highest_filled_level_which_may_be_a_surface_state_eV": 4.97, "largest_move_from_the_crystal's_sites_ang": 1.62, "gain_over_the_plane's_own_cell_by_reconstructing_J_per_m2": 0.12}, "rigid_opening_with_guests_r2SCAN": {"columns": ["opening_ang", "energy_J_per_m2", "traction_GPa", "gap_eV", "largest_moment_muB"], "rows": ["0 | 0.0 | -0.05 | 0.0 | –", "0.25 | 0.227 | 14.9 | 0.0 | –", "0.45 | 0.558 | 17.3 | 0.0 | –", "0.65 | 0.89 | 16.2 | 0.0 | 0.16", "0.9 | 1.277 | 14.7 | 0.0 | 0.19", "1.4 | 1.912 | 10.0 | 0.0 | 0.18", "2.2 | 2.323 | 1.87 | 0.0 | 0.24", "apart | 2.423 | – | 0.27 | 0.26"]}, "rigid_opening_clean_r2SCAN": {"columns": ["opening_ang", "energy_J_per_m2", "traction_GPa", "gap_eV", "largest_moment_muB"], "rows": ["0 | 0.0 | 0.01 | 0.81 | –", "0.25 | 0.252 | 17.1 | 0.78 | –", "0.45 | 0.648 | 21.6 | 0.74 | –", "0.6 | 0.979 | 22.2 | 0.7 | –", "0.65 | 1.09 | 22.2 | 0.68 | –", "0.9 | 1.627 | 20.5 | 0.51 | –", "1.4 | 2.517 | 13.9 | 0.2 | 0.09", "2.2 | 3.052 | 2.63 | 0.53 | 0.24", "apart | 3.193 | – | 0.68 | 0.26"]}, "notes_on_the_results": {"doubts": ["The clean slab's relaxation reaches its held middle, whose bonds changed by up to 4.2% and whose forces reach 0.6 eV/Å. So a thicker slab may give a lower work."]}, "run_times": ["r²SCAN relaxation of the crystal, in VASP (2 atoms): 70 s on 16 vCPUs (AMD EPYC).", "a search of cuts and their faces on the learned potential PET-MAD (12 atoms): 92 s on 16 vCPUs (AMD EPYC).", "r²SCAN relaxation of a slab, in VASP, 2 runs (12 atoms): 86 to 318 s each on 16 vCPUs (AMD EPYC).", "r²SCAN relaxation of a slab, from a shake, in VASP (12 atoms): 446 s on 16 vCPUs (AMD EPYC).", "a search of faces in a wider cell on the learned potential PET-MAD (48 atoms): 636 s on 16 vCPUs (AMD EPYC).", "r²SCAN relaxation of a slab, in VASP, 15 runs (48 to 49 atoms): 457 to 13,873 s each on 32 vCPUs (AMD EPYC, Intel Xeon).", "r²SCAN trial of moments, in VASP, 4 runs (48 to 49 atoms): 269 to 855 s each on 32 vCPUs (AMD EPYC).", "r²SCAN relaxation of a slab, from a shake, in VASP, 2 runs (48 to 49 atoms): 755 to 2,306 s each on 32 vCPUs (AMD EPYC).", "a search of a guest's sites on the learned potential PET-MAD (48 atoms): 492 s on 16 vCPUs (AMD EPYC).", "r²SCAN single point of the closed cell, in VASP, 5 runs (48 to 49 atoms): 81 to 299 s each on 32 vCPUs (AMD EPYC, Intel Xeon).", "r²SCAN single point of a slab, in VASP, 6 runs (48 to 49 atoms): 183 to 1,830 s each on 32 vCPUs (AMD EPYC, Intel Xeon).", "r²SCAN single point of a partly opened cut, in VASP, 13 runs (48 to 49 atoms): 276 to 5,282 s each on 32 vCPUs (AMD EPYC, Intel Xeon).", "PBEsol relaxation of the crystal, in VASP (2 atoms): 32 s on 16 vCPUs (AMD EPYC).", "PBEsol single point of the closed cell, in VASP, 2 runs (48 to 49 atoms): 170 to 245 s each on 32 vCPUs (AMD EPYC).", "PBEsol single point of a slab, in VASP, 5 runs (48 to 49 atoms): 252 to 1,255 s each on 32 vCPUs (AMD EPYC).", "PBEsol single point of a partly opened cut, in VASP, 2 runs (48 to 49 atoms): 192 s each on 32 vCPUs (AMD EPYC, Intel Xeon).", "r²SCAN+rVV10 single point of the closed cell, in VASP, 2 runs (48 to 49 atoms): 170 to 330 s each on 32 vCPUs (AMD EPYC).", "r²SCAN+rVV10 single point of a slab, in VASP, 4 runs (48 to 49 atoms): 531 to 1,887 s each on 32 vCPUs (AMD EPYC, Intel Xeon).", "r²SCAN+rVV10 single point of a partly opened cut, in VASP, 2 runs (48 to 49 atoms): 390 to 445 s each on 32 vCPUs (AMD EPYC, Intel Xeon).", "HSE06 single point of the closed cell, in VASP, 3 runs (48 to 49 atoms): 252 to 1,177 s each on 32 vCPUs (AMD EPYC).", "HSE06 single point of a slab, in VASP, 2 runs (48 to 49 atoms): 743 to 1,669 s each on 32 vCPUs (AMD EPYC, Intel Xeon).", "a search of a guest's sites under the faces on the learned potential PET-MAD, 2 runs (48 atoms): 44 to 67 s each on 16 vCPUs (AMD EPYC, Intel Xeon).", "a search of a guest's sites in the crystal on the learned potential PET-MAD (48 atoms): 124 s on 16 vCPUs (Intel Xeon).", "r²SCAN relaxation of the crystal with its guest, in VASP, 3 runs (49 atoms): 295 to 612 s each on 32 vCPUs (AMD EPYC).", "r²SCAN relaxation of the crystal with its guest, from a shake, in VASP (49 atoms): 872 s on 32 vCPUs (AMD EPYC)."]}